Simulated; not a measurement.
{"series": "Adsorption of Hf(NEtMe)4 on the hydroxylated (100) faces of Si and Ge", "what_changes": "the share of Ge", "about": "These values are gathered from the members' own records, and the series may have further members that aren't given here. A pair of members is compared in the methods that have both. The methods disagree on it if two put it in opposite orders, each by more than any stated margin, and it's otherwise too close to tell if one is within that margin. Signs are counted likewise. A percentage is null where the mean size is within the margin. Agreement between methods doesn't show that they're right.", "quantities": [{"quantity": "adsorption energy, in eV", "methods_and_checks": ["Plane-wave PAW DFT, with one adsorbate in a periodic slab's cell. A learned potential proposed the poses, r²SCAN+rVV10 relaxed the best, and the other functionals took its lowest structure, which they relaxed again on metals and left as it was elsewhere, so another form may be lower in them. Each value is for the lowest structure found in which the adsorbate stays whole, counted from the clean slab and the free adsorbate, and is negative for binding. A member that reacted in every start, or in effect in its lowest structure, is missing. Reactions weren't searched for and no barrier was calculated, so a member with no remark on a lower product may be only metastable too. Members can also differ in their cell, as each one's coverage shows, and unlike surfaces in their slab's thickness and in how fully they're ended."], "members": [{"member": "Si(100)-(2×1), with one OH and one H on each dimer, and every OH on the same side of the row", "note": "0.4 per nm²; Hf bonded to the surface's O at 2.55 Å, hydrogen-bonded; counted from a metastable form of the clean slab; the search also met a lower product of a reaction, at -2.50 eV in r²SCAN+rVV10; its class is unchecked against measurements", "r²SCAN+rVV10": -1.06, "rev-vdW-DF2": -0.94, "RPBE-D3": -0.87, "HSE06-D3": -1.1, "ωB97M-V": -1.06}, {"member": "Si₀.₅Ge₀.₅(100), with OH on each dimer's Si and H on its Ge, on alternate sides of the row", "note": "0.4 per nm²; hydrogen-bonded; the search also met a lower product of a reaction, at -2.34 eV in r²SCAN+rVV10; its class is unchecked against measurements", "r²SCAN+rVV10": -1.06, "rev-vdW-DF2": -0.89, "RPBE-D3": -0.96, "HSE06-D3": -1.08, "ωB97M-V": -1.05}, {"member": "Ge(100)-(2×1), with one OH and one H on each dimer, and every OH on the same side of the row", "note": "0.4 per nm²; Hf bonded to the surface's O at 2.35 Å, hydrogen-bonded; the search also met a lower product of a reaction, at -2.52 eV in r²SCAN+rVV10; its class is unchecked against measurements", "r²SCAN+rVV10": -1.29, "rev-vdW-DF2": -1.09, "RPBE-D3": -1.05, "HSE06-D3": -1.28, "ωB97M-V": -1.34}], "agreement": {"margin": 0.05, "all methods": {"on_each_member's_sign": {"agree": 3, "disagree": 0}, "on_each_pair's_order": {"agree": 2, "disagree": 0, "too_close_to_tell": 1}}, "rev-vdW-DF2 against r²SCAN+rVV10": {"on_each_member's_sign": {"agree": 3, "disagree": 0}, "on_each_pair's_order": {"agree": 2, "disagree": 0, "too_close_to_tell": 1}, "mean_difference": 0.163, "mean_absolute_difference_as_percent_of_the_mean_size": 14.4, "mean_absolute_difference_in_changes_between_members_as_percent_of_their_mean_size": 34.8}, "RPBE-D3 against r²SCAN+rVV10": {"on_each_member's_sign": {"agree": 3, "disagree": 0}, "on_each_pair's_order": {"agree": 2, "disagree": 0, "too_close_to_tell": 1}, "mean_difference": 0.177, "mean_absolute_difference_as_percent_of_the_mean_size": 15.5, "mean_absolute_difference_in_changes_between_members_as_percent_of_their_mean_size": 60.9}, "HSE06-D3 against r²SCAN+rVV10": {"on_each_member's_sign": {"agree": 3, "disagree": 0}, "on_each_pair's_order": {"agree": 2, "disagree": 0, "too_close_to_tell": 1}, "mean_difference": -0.0167, "mean_absolute_difference_as_percent_of_the_mean_size": 2.1, "mean_absolute_difference_in_changes_between_members_as_percent_of_their_mean_size": 21.7}, "ωB97M-V against r²SCAN+rVV10": {"on_each_member's_sign": {"agree": 3, "disagree": 0}, "on_each_pair's_order": {"agree": 2, "disagree": 0, "too_close_to_tell": 1}, "mean_difference": -0.0133, "mean_absolute_difference_as_percent_of_the_mean_size": 1.8, "mean_absolute_difference_in_changes_between_members_as_percent_of_their_mean_size": 26.1}}}]}